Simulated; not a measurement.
{"formula": "Cs4NiP2S8", "space_group": "P-1", "property": "Bader charges", "method": {"name": "r²SCAN+rVV10, with Bader's analysis of the density", "program": "our DFT code", "known_error": "In our tests on over 100 crystals, our DFT code's and VASP's mean charges of an element differed by 0.01 e in the median, and by about 0.3 e at most, in perchlorates, where our DFT code's match a calculation with all the electrons."}, "notes": ["Sites are numbered by element in the order of the structure's list, and are given only where an element's atoms differ by 0.05 e or more.", "A Bader charge is not an oxidation state: in a salt it's usually smaller, and in an alloy it also counts how the atoms share the space.", "Our own script averages the atoms' charges, and gives any maximum of the density on a bond between two like atoms of a non-metal or metalloid to those atoms.", "The remaining notes are on the crystal's structure and ground state.", "The gap in r²SCAN+rVV10 is typically 20 to 30% too narrow, by our tests."], "values": {"mean_charges_e": {"Cs": 0.82, "Ni": 0.55, "P": 1.63, "S": -0.89}, "charges_of_unlike_sites_e": {"S1": -0.78, "S2": -1.04, "S3": -0.96, "S4": -0.78}, "mean_basin_volumes_Å3": {"Cs": 37.9, "Ni": 13.8, "P": 10.2, "S": 32.3}}, "structure": {"cell": {"a": 6.963, "b": 7.176, "c": 9.4, "alpha": 87.2, "beta": 72.22, "gamma": 83.56}, "sites": [["Cs", "2i", 0.2924, 0.2994, 0.1289], ["Cs", "2i", 0.2989, 0.7534, 0.4724], ["Ni", "1a", 0, 0, 0], ["P", "2i", 0.1512, 0.2529, 0.7368], ["S", "2i", 0.1408, 0.8071, 0.1386], ["S", "2i", 0.2018, 0.2469, 0.5145], ["S", "2i", 0.2273, 0.491, 0.7987], ["S", "2i", 0.2875, 0.015, 0.8194]], "relaxed_in": "r²SCAN+rVV10", "starting_structure": "a guess, made by putting other elements into another crystal's structure, and relaxing or resizing it with learned potentials"}, "ground_state": {"method": "r²SCAN+rVV10", "program": "our DFT code", "energy_above_hull_meV_per_atom": 0, "magnetic_order": "none"}, "run_times": {"this_property": ["Our DFT code, r²SCAN+rVV10 single point with Bader charges (15 atoms, 112 k-points): 24 s on 16 vCPUs (AMD EPYC)."]}}